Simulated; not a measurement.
{"property": "how strain changes a point defect's energies", "host": "polar orthorhombic HfO2", "formula": "HfO2", "defect": "F on a site of O paired with N on a site of O", "symbol": "F_O–N_O", "method": "Plane-wave PAW DFT, in a supercell of 144 sites with one k-point away from Γ, Gaussian smearing of 0.01 eV and no symmetry, at 0 K and without vibrations, dispersion or spin–orbit coupling. Each charge starts from its own lowest site, structure and spin, which a search of many sites, rebonded shapes and random moves had found in r²SCAN and HSE06, without strain and with an older build. HSE06 relaxed the atoms to 0.005 eV/Å without strain, and to 0.01 at each strain of the series. DD-r²SCAN and r²SCAN each moved the atoms again, without strain. Each method has its own lattice and elastic constants, and its cutoff's middle is 510 eV in HSE06, 570 eV in DD-r²SCAN and 570 eV in r²SCAN. DD-r²SCAN is a dielectric-dependent global hybrid on r²SCAN, whose 21.2% of exact exchange is the inverse of r²SCAN's optical permittivity. Each relaxed cell was searched for lower electronic states, with an open shell's net spin held. A strained one starts from the unstrained structure and magnetic order, so another form may come lower under strain. Dipoles come from the stress less the perfect supercell's, averaged over the defect's own symmetry. Charged formation energies have Kumagai and Oba's correction, with r²SCAN's static permittivity and its slope in the strain. Their dipoles take the band edge's own slope, in place of the program's estimated offset.", "known_error": "Against measurements, and as a share of their mean size, HSE06 missed the volumes of 12 dopants in Si, Ge, GaAs and diamond by 20% on average, the pressure shifts of 16 levels in Si, Ge, GaAs and InP by 19%, and the traceless dipoles of 6 defects in Si and diamond by 26%, with every clear sign right. Most of those levels' shifts are largely the band's own. No other host was checked, and so no oxide or nitride.", "definitions": "Strain and stress are positive in tension. The conventional cell's a lies along x and its b in the plane of x and y, and tensors are listed as xx, yy, zz, yz, xz and xy. The elastic dipole is minus the formation energy's slope in the strain, with the atoms' chemical potentials fixed. The relaxation volume is that energy's slope in the pressure, where 1 Å³ is 6.24 meV/GPa. It's the crystal's change of volume at a fixed number of sites. An atom's listed neighbours are only its nearest, and may leave out bonds that are over about a tenth longer. A charged defect's values depend on where its electrons go, and have the Fermi level tied to the valence band's top unless they name the conduction band. Where a strain splits either edge, dipoles and slopes take its mean, while the series takes the highest valence state and the lowest conduction one. Under biaxial strain the crystal is a film on the named plane with a free face, and under uniaxial stress a bar along the named direction with free sides, both by linear elasticity. The values hold only for the printed form and its copies under the host's symmetry. Any form on an unlike site or along an unlike bond wasn't strained, though it can lie close in energy and have slopes of the other sign.", "notes": ["By the search it can also take the charge +2, +4, +5 and +6, at which it wasn't strained.", "All the methods share a supercell and k-point that needn't have the host's symmetry. Where an unpaired electron has nearly equal orbitals to choose from, that can pick one or turn the dipole."], "host_crystal": {"space_group": "Pca2_1", "a_b_c_Å": {"HSE06": [5.245, 5.034, 5.061], "DD-r²SCAN": [5.226, 5.017, 5.043], "r²SCAN": [5.246, 5.03, 5.059]}, "volume_per_atom_Å3": {"HSE06": 11.14, "DD-r²SCAN": 11.02, "r²SCAN": 11.12}, "bulk_modulus_GPa": {"HSE06": 222, "DD-r²SCAN": 235, "r²SCAN": 223}, "elastic_constants_in_HSE06_GPa": {"C11": 384, "C12": 146, "C13": 108, "C22": 425, "C23": 134, "C33": 416, "C44": 100, "C55": 93, "C66": 137}, "band_gap_eV": {"HSE06": 6.09, "DD-r²SCAN": 6.9, "r²SCAN": 4.94}, "gap_under_pressure_meV_per_GPa": {"HSE06": 8.8, "DD-r²SCAN": 11.3, "r²SCAN": 11.1}, "dipole_to_add_per_unit_charge_for_the_conduction_band_in_HSE06_eV": [-0.1, 2.9, 3.4, 0.0, 0.0, 0.0]}, "states": [{"charge": 1, "net_spin_μB": 1, "structure_in_HSE06": {"point_group_within_0.04_Å": "1", "in_words": "One F has 3 Hf at 2.13 to 2.34 Å and 1 O at 2.48 Å, and lies on a site of O, which in the perfect crystal has 3 neighbours at a mean 2.10 Å. One N has 3 Hf at 2.10 to 2.20 Å, and lies on a site of O, which in the perfect crystal has 3 neighbours at a mean 2.10 Å. The largest moments, in μB, are 0.72 on N.", "nearest_atoms_Å": ["F 0.62 0.00 1.29", "N -0.61 0.00 -1.29", "Hf -1.54 -1.75 -0.59", "Hf 1.51 -1.81 1.98", "Hf 1.15 1.11 -0.69", "Hf -1.18 1.00 -3.17", "Hf -1.27 1.04 1.97", "O -0.14 2.27 0.65"]}, "Bader_charges_and_volumes_in_HSE06": "F -0.83 e and 11.1 Å³; N -1.30 e and 13.4 Å³; the perfect host's Hf +2.78 e and 9.7 Å³; the perfect host's O -1.39 e and 11.9 Å³", "elastic_dipole_eV": {"HSE06": [4.2, 2.2, 4.3, -2.5, -1.0, 0.2], "DD-r²SCAN": [4.1, 2.0, 4.2, -2.6, -1.0, 0.4], "r²SCAN": [3.8, 2.0, 4.1, -2.4, -1.0, 0.3]}, "relaxation_volume_Å3": {"HSE06": 2.6, "DD-r²SCAN": 2.4, "r²SCAN": 2.4}, "relaxation_volume_with_the_Fermi_level_at_the_conduction_band_Å3": {"HSE06": 4.1, "DD-r²SCAN": 4.2, "r²SCAN": 4.2}, "slopes_of_the_formation_energy": {"meV_per_%_of_biaxial_strain": {"(0 0 1)": {"HSE06": -38, "DD-r²SCAN": -35, "r²SCAN": -33}}, "meV_per_%_of_strain_under_uniaxial_stress": {"[1 0 0]": {"HSE06": -28, "DD-r²SCAN": -27, "r²SCAN": -24}}}}, {"charge": 0, "net_spin_μB": 0, "structure_in_HSE06": {"point_group_within_0.1_Å": "1", "in_words": "One F has 1 Hf at 2.10 Å and 2 Hf at 2.30 to 2.31 Å, and lies on a site of O, which in the perfect crystal has 3 neighbours at a mean 2.10 Å. One N has 4 Hf at 2.09 to 2.19 Å, and lies on a site of O, which in the perfect crystal has 4 neighbours at a mean 2.18 Å.", "nearest_atoms_Å": ["F -0.36 -1.18 0.29", "N 0.36 1.18 -0.28", "Hf 1.50 -0.01 1.01", "Hf -1.27 -2.92 1.04", "Hf 1.73 2.22 -1.49", "Hf -0.85 0.01 -1.62", "Hf -1.15 2.20 0.95"]}, "Bader_charges_and_volumes_in_HSE06": "F -0.83 e and 11.1 Å³; N -1.78 e and 12.8 Å³", "elastic_dipole_eV": {"HSE06": [1.7, 3.5, 4.5, -1.5, 1.5, 3.4], "DD-r²SCAN": [1.9, 3.6, 4.8, -1.5, 1.4, 3.4], "r²SCAN": [1.6, 3.4, 4.5, -1.4, 1.4, 3.3]}, "relaxation_volume_Å3": {"HSE06": 2.3, "DD-r²SCAN": 2.3, "r²SCAN": 2.3}, "slopes_of_the_formation_energy": {"meV_per_%_of_biaxial_strain": {"(0 0 1)": {"HSE06": -25, "DD-r²SCAN": -26, "r²SCAN": -23}}, "meV_per_%_of_strain_under_uniaxial_stress": {"[1 0 0]": {"HSE06": 1, "DD-r²SCAN": 1, "r²SCAN": 2}}}}, {"charge": -2, "net_spin_μB": 0, "structure_in_HSE06": {"point_group_within_0.1_Å": "1", "in_words": "One F has 3 Hf at 2.21 to 2.29 Å and 2 O at 2.49 to 2.63 Å, and lies on a site of O, which in the perfect crystal has 3 neighbours at a mean 2.10 Å. One N has 4 Hf at 2.11 to 2.14 Å, and lies on a site of O, which in the perfect crystal has 4 neighbours at a mean 2.18 Å. The host's other largest moves are O by 0.70 Å.", "nearest_atoms_Å": ["F 0.33 1.34 0.32", "N -0.32 -1.34 -0.30", "Hf -1.20 -2.71 1.04", "Hf 1.19 -0.58 0.99", "Hf -1.75 -0.38 -1.53", "Hf 0.77 -2.63 -1.62", "Hf -1.55 2.40 1.02", "Hf 0.84 2.41 -1.64", "O -0.43 3.63 -0.29", "O 2.86 0.64 0.24", "O 0.01 -4.06 -0.25"]}, "Bader_charges_and_volumes_in_HSE06": "F -0.83 e and 11.2 Å³; N -1.81 e and 13.1 Å³", "elastic_dipole_eV": {"HSE06": [5.2, 10.6, 18.0, -5.9, -1.6, -3.6], "DD-r²SCAN": [5.4, 10.8, 18.8, -6.5, -2.0, -3.6], "r²SCAN": [5.0, 10.6, 18.1, -5.9, -1.8, -3.6]}, "relaxation_volume_Å3": {"HSE06": 8.0, "DD-r²SCAN": 8.0, "r²SCAN": 8.1}, "relaxation_volume_with_the_Fermi_level_at_the_conduction_band_Å3": {"HSE06": 5.2, "DD-r²SCAN": 4.4, "r²SCAN": 4.5}, "slopes_of_the_formation_energy": {"meV_per_%_of_biaxial_strain": {"(0 0 1)": {"HSE06": -53, "DD-r²SCAN": -49, "r²SCAN": -48}}, "meV_per_%_of_strain_under_uniaxial_stress": {"[1 0 0]": {"HSE06": 9, "DD-r²SCAN": 12, "r²SCAN": 14}}}}], "levels": [{"transition": "(+1/0)", "notes": ["These charges' lowest forms are different centres, on unlike sites, along unlike axes or with their parts exchanged. So this level and its shifts hold only if the defect can move from one to the other."], "above_the_valence_band_eV": {"HSE06": 1.75, "DD-r²SCAN": 2.26, "r²SCAN": 1.04}, "growth_of_its_distance_from_the_valence_band_meV_per_GPa": {"HSE06": -2, "DD-r²SCAN": 0, "r²SCAN": -1}, "growth_of_its_distance_from_the_conduction_band_meV_per_GPa": {"HSE06": 11, "DD-r²SCAN": 12, "r²SCAN": 12}}, {"transition": "(0/-2)", "notes": ["These charges' lowest forms are different centres, on unlike sites, along unlike axes or with their parts exchanged. So this level and its shifts hold only if the defect can move from one to the other."], "above_the_valence_band_eV": {"HSE06": 5.66, "DD-r²SCAN": 6.18, "r²SCAN": 4.84}, "growth_of_its_distance_from_the_valence_band_meV_per_GPa": {"HSE06": 18, "DD-r²SCAN": 18, "r²SCAN": 18}, "growth_of_its_distance_from_the_conduction_band_meV_per_GPa": {"HSE06": -9, "DD-r²SCAN": -6, "r²SCAN": -7}}], "agreement_of_the_methods": "Each of the defect's volumes and slopes has 3 methods. Of the 13 that aren't close to zero, they agree on every sign, and their range is a median 10% of the largest size. They agree on the order of the charges' volumes.", "series_in_HSE06": {"hydrostatic_pressure": {"volume_change_%": [-1.5, 0.0, 1.5], "pressure_GPa": [3.48, 0.0, -3.15], "band_gap_eV": [6.121, 6.085, 6.062], "charge_+1": {"change_in_formation_energy_meV": [52, 0, -56], "the_same_at_the_conduction_band_meV": [88, 0, -80], "mean_distance_from_F_to_its_3_nearest_Hf_Å": [2.232, 2.243, 2.255], "mean_distance_from_N_to_its_3_nearest_Hf_Å": [2.148, 2.157, 2.165]}, "charge_0": {"change_in_formation_energy_meV": [49, 0, -46], "mean_distance_from_F_to_its_3_nearest_Hf_Å": [2.225, 2.237, 2.25], "mean_distance_from_N_to_its_4_nearest_Hf_Å": [2.124, 2.135, 2.145]}, "charge_-2": {"change_in_formation_energy_meV": [165, 0, -163], "mean_distance_from_F_to_its_3_nearest_Hf_Å": [2.244, 2.256, 2.268], "mean_distance_from_N_to_its_4_nearest_Hf_Å": [2.115, 2.125, 2.135]}, "(+1/0)_between_different_centres_above_the_valence_band_eV": [1.745, 1.748, 1.758], "(0/-2)_between_different_centres_above_the_valence_band_eV": [5.715, 5.657, 5.598]}, "biaxial_strain_on_(0 0 1)": {"strain_%": [-2.0, -1.0, 0.0, 1.0, 2.0], "stress_GPa": [-10.51, -5.04, 0.0, 4.52, 8.34], "volume_change_per_unit_strain": 1.42, "band_gap_eV": [6.093, 6.098, 6.085, 6.081, 6.102], "rise_of_the_valence_top_beyond_its_mean_slope_meV": [17, -2, 0, -3, -18], "charge_+1": {"change_in_formation_energy_meV": [90, 35, 0, -40, -89], "the_same_at_the_conduction_band_meV": [98, 48, 0, -45, -72], "mean_distance_from_F_to_its_3_nearest_Hf_Å": [2.223, 2.233, 2.243, 2.254, 2.266], "mean_distance_from_N_to_its_3_nearest_Hf_Å": [2.139, 2.148, 2.157, 2.165, 2.173]}, "charge_0": {"change_in_formation_energy_meV": [56, 27, 0, -23, -40], "mean_distance_from_F_to_its_3_nearest_Hf_Å": [2.216, 2.226, 2.237, 2.249, 2.262], "mean_distance_from_N_to_its_4_nearest_Hf_Å": [2.115, 2.124, 2.135, 2.145, 2.155]}, "charge_-2": {"change_in_formation_energy_meV": [-5, 35, 0, -60, -136], "mean_distance_from_F_to_its_3_nearest_Hf_Å": [2.233, 2.244, 2.256, 2.269, 2.281], "mean_distance_from_N_to_its_4_nearest_Hf_Å": [2.11, 2.117, 2.125, 2.132, 2.139]}, "(+1/0)_between_different_centres_above_the_valence_band_eV": [1.713, 1.739, 1.748, 1.765, 1.797], "(0/-2)_between_different_centres_above_the_valence_band_eV": [5.627, 5.661, 5.657, 5.639, 5.609]}, "uniaxial_stress_along_[1 0 0]": {"strain_%": [-1.0, 0.0, 1.0], "stress_GPa": [-3.36, 0.0, 3.11], "volume_change_per_unit_strain": 0.54, "band_gap_eV": [6.071, 6.085, 6.102], "charge_+1": {"change_in_formation_energy_meV": [27, 0, -28], "the_same_at_the_conduction_band_meV": [13, 0, -12], "mean_distance_from_F_to_its_3_nearest_Hf_Å": [2.239, 2.243, 2.248], "mean_distance_from_N_to_its_3_nearest_Hf_Å": [2.154, 2.157, 2.159]}, "charge_0": {"change_in_formation_energy_meV": [0, 0, 3], "mean_distance_from_F_to_its_3_nearest_Hf_Å": [2.233, 2.237, 2.242], "mean_distance_from_N_to_its_4_nearest_Hf_Å": [2.13, 2.135, 2.139]}, "charge_-2": {"change_in_formation_energy_meV": [-15, 0, 4], "mean_distance_from_F_to_its_3_nearest_Hf_Å": [2.252, 2.256, 2.26], "mean_distance_from_N_to_its_4_nearest_Hf_Å": [2.121, 2.125, 2.128]}, "(+1/0)_between_different_centres_above_the_valence_band_eV": [1.721, 1.748, 1.779], "(0/-2)_between_different_centres_above_the_valence_band_eV": [5.649, 5.657, 5.658]}}, "run_times": ["HSE06 relaxation and search for lower states of the perfect supercell, in the DFT code (144 atoms): 43 s on one H200.", "HSE06 relaxation and search for lower states, in the DFT code, 3 runs (144 atoms): 39 to 50 s each on one H200.", "HSE06 relaxations and searches for lower states under strain of the perfect supercell, in the DFT code, 3 runs (144 atoms): 71 to 142 s each on one H200.", "HSE06 relaxations and searches for lower states under strain, in the DFT code, 3 runs (144 atoms): 266 to 295 s each on one H200.", "DD-r²SCAN relaxation and search for lower states of the perfect supercell, in the DFT code (144 atoms): 57 s on one H100.", "DD-r²SCAN relaxation and search for lower states, in the DFT code, 3 runs (144 atoms): 52 to 68 s each on one H200.", "r²SCAN relaxation and search for lower states of the perfect supercell, in the DFT code (144 atoms): 171 s on 16 vCPUs (AMD EPYC).", "r²SCAN relaxation and search for lower states, in the DFT code, 3 runs (144 atoms): 203 to 398 s each on 16 vCPUs (Intel Xeon)."]}